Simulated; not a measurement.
{"formula": "RaCe2EuO6", "space_group": "Pmc2_1", "property": "magnetic ground state among collinear orders", "method": {"name": "r²SCAN", "program": "dft", "known_error": "On compounds whose moments are Eu's in our tests, it told rightly whether a magnet has a net moment or is an antiferromagnet in 40 of 65, gave a net moment to 25 of the 51 antiferromagnets, and gave moments to all 6 that have no magnetic order."}, "notes": ["The moments are spins alone, and a site's is that within a sphere whose radius is about 0.4 of its atom's shortest bond.", "A label such as O2 counts that element's sites, in the structure's order.", "The values with spin–orbit coupling rest on a further run, with no atom moved and the spins started along c. All the others leave it out.", "The polarisation is averaged over about 0.1 eV.", "Rough estimates, from structures that learned potentials relaxed, put some other structures of this formula higher, and DFT didn't calculate them.", "Nearly all the compounds of Ra from which the hull is built are copies of like elements' compounds, so a missing competing phase is likelier than usual.", "r²SCAN leaves the 4f electron of trivalent Ce at the Fermi level, which can make an insulator a metal. A partly filled 4f shell has several states in r²SCAN, and a calculation can end in one that is up to 0.1 eV per atom above the lowest. r²SCAN can make the volume of a compound of divalent Eu 5% too small.", "The ground state's two gaps alone don't show whether spin–orbit coupling has inverted the bands.", "r²SCAN can choose the wrong magnetic order in a metal."], "caution": "Some of these results are doubtful; see the notes after them.", "values": {"magnetic_order": "ferromagnetic", "kind_of_order_is_decided_in_this_method": false, "net_moment_μB_per_formula_unit": 7.0, "magnetisation_T": 0.49, "site_moments_μB": {"Ce": 0.18, "Eu": 6.49, "O2": -0.04, "O4": -0.03}, "spin_polarisation_at_fermi_level_percent": 100, "whole_band_gap_of_the_insulating_spin_eV": 2.98, "with_spin_orbit": {"sizes_of_spin_moments_μB": {"Ce": 0.16, "Eu": 6.46}, "net_spin_moment_μB_per_formula_unit": 6.95}, "without_it_on_the_same_k_points": {"sizes_of_spin_moments_μB": {"Ce": 0.18, "Eu": 6.49}, "net_spin_moment_μB_per_formula_unit": 7.0}, "list_of_orders": [{"order": "parallel spins", "energy_meV_per_magnetic_atom": 0}, {"order": "spins opposed in none of the Eu–Eu pairs at 4.27 Å and all at 8.83 Å", "energy_meV_per_magnetic_atom": 0.3}, {"order": "spins opposed in all of the Eu–Eu pairs at 4.27 Å and none at 8.83 Å", "energy_meV_per_magnetic_atom": 6.6}, {"order": "spins opposed in all of the Eu–Eu pairs at 4.27 Å and all at 8.83 Å", "energy_meV_per_magnetic_atom": 6.7}]}, "structure": {"cell": {"a": 8.827, "b": 6.076, "c": 6.215}, "sites": [["Ra", "2a", 0, 0.2437, 0], ["Ce", "4c", 0.2624, 0.2459, 0.4697], ["Eu", "2b", 0.5, 0.2593, 0.9164], ["O", "2a", 0, 0.3043, 0.4618], ["O", "2b", 0.5, 0.1277, 0.5251], ["O", "4c", 0.2298, 0.0642, 0.7855], ["O", "4c", 0.323, 0.4551, 0.1754]], "relaxed_in": "r²SCAN", "starting_structure": "a guess, made by putting other elements into another crystal's structure, with its cell estimated from like compounds, by learned potentials and a fit to DFT's volumes"}, "ground_state": {"method": "r²SCAN", "program": "dft", "energy_above_hull_meV_per_atom": 47}, "notes_on_the_results": {"notes": ["By their coarse meshes of k-points, the list's energies can be several meV off.", "The magnetic order is undecided, since the lowest states are too close to rank with confidence. One of them has opposed spins and no net moment, and the values are for another.", "This is the lowest state found from 13 collinear starts. The list's distances and energies, per Eu, are from rougher runs with fewer k-points, on the structure relaxed from parallel spins. With the full k-points, and relaxed only where that promised a gain, the best other state lies 0.3 meV per Eu higher. The list leaves out further states, from +6.9 up.", "It is a half-metal, with its gap in the minority spin. r²SCAN puts europium's filled 4f states too high, which often closes a gap, and then makes its magnetic order and spin polarisation unreliable. In that functional the crystal's electrons nearly fill whole bands, so the real one may well be a semiconductor."]}}